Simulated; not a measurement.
{"film": "amorphous In–Ga–Zn oxide (In:Ga:Zn = 4:2:3)", "defect": "one added O", "series": "Added O atoms in amorphous In–Ga–Zn oxide (In:Ga:Zn = 4:2:3), from site to site", "method": "Plane-wave PAW DFT in our DFT code, at the one k-point (¼, ¼, ¼) and at the film's own fixed lattice. r²SCAN found the structures, with the middle of a smooth cutoff at 330 eV in the searches and then at 540 eV. HSE06, DD-PBE0 and HISS are single points at those structures, at 510 eV. DD-PBE0 has 1/ε∞ = 0.267 of exact exchange, by the film's calculated ε∞, and HISS is a double range-separated hybrid. An even number of electrons was relaxed without spin, and then tested for a lower magnetic state in r²SCAN, but in the hybrids only at a peroxide's saddles with a narrow gap. \"HSE06, relaxed\" is no single point, but has each structure converged again in HSE06. At each charge DFT relaxed starting structures about the site. Where a first round of those gave a form of the wanted sort, with an even number of electrons, a learned potential proposed more. The lowest form of that sort was taken, which needn't be the lowest in the cell. Where hops were searched, it then settled, step by step, into any lower minimum that it reaches with its charge kept, either over less than 0.2 eV or, if that minimum is no hop away, by a way no higher than its lowest hop. The film wasn't annealed about it. At −2 the added O is an oxide ion like the rest, and is taken to be the one that is left over when all O are matched to the perfect film's sites by the least movement. At 0 two O are bonded, as a peroxide. The first starts lay within about 3.5 Å of the chosen O, and were followed wherever they relaxed to. The charge −1, which has one hole within 4.2 Å of the added O, was searched from their forms. A single hole counts as trapped if two atoms have at least 0.45 of its spin in r²SCAN, by Hirshfeld's moments. r²SCAN tends to spread a hole, and to distort the film too little about it. It may find none where a hybrid would, and the hybrids' single points may bind one too weakly. That, or a missed form, would make the correlation energy U too low. So a hole was also relaxed in HSE06 directly, with the metals pushed back from one O near the defect, and the spin set there. It began from r²SCAN's lowest minimum, or from the form with no hole, and r²SCAN's starts may include its result. In \"HSE06, relaxed\", levels and comparisons between sites take the lower of the two forms, unless that hole went over 4.2 Å away. Where it's over 0.1 eV the lower, those comparisons leave out the other methods' values that involve this charge, as a film's means always do. They leave out those values in every method where HSE06's hole didn't stay at the defect, and r²SCAN's lies over 0.2 eV above one that spread or went elsewhere. A hop moves the defect by over 1.5 Å, or changes which anions are bonded to each other. It keeps its charge all the way, and in r²SCAN has a barrier back of at least 0.15 eV. Ways on which the charge leaves for a band weren't aimed at, and don't count. An oxide ion often moves by pushing on the next, so any O within 3 Å of it may make that move. But where the spare's own place moves no more than 1.5 Å, it's called a rearrangement, and isn't ranked among the ion's hops. A peroxide's paths were searched without spin, so a lower one on which its two holes part would be missed. A hop's barrier is r²SCAN's highest saddle over the start, with no zero-point energy or correction for images. Where it has several, those within 0.1 eV of that one were tested too, and some lower ones, as where its prefactor is large. So was every saddle at which a peroxide's bond is over 1.6 Å long, or shared with a third O, as the hybrids raise those. Its rate adds the waiting time over any of them that lengthens the wait by a quarter or more in some method. An untested one may still be the slowest. A rate is along that one way, and counts no time in any minimum but the start. A hop's end may fall further. A single hop may be undone, so these aren't the activation energies of diffusion. Climbing-image nudged elastic bands (NEBs) ran towards the likeliest neighbouring minima. A saddle was sought at each hump, and any that converged was relaxed down both sides, until saddles, or NEBs with no hump, joined the two ends, or a few rounds had run. The lowest hops found are given, with each sort of end in turn. Rates are from harmonic transition-state theory with quantum modes and no thermal expansion, times Skodje and Truhlar's tunnelling factor for a parabolic barrier. A prefactor is one saddle's rate divided by exp(−barrier/kT), so it includes the zero-point energy, which the barrier leaves out. Every method's rate has r²SCAN's prefactor, in which any other mode within 15 cm⁻¹ of zero counts as 15. The modes are the whole cell's, at the lower cutoff. Structures and charges are r²SCAN's. A way that was still unjoined after a few rounds of NEBs was dropped, unless those put it under every joined hop, in which case more were run. In, Ga and Zn count as bonded to O, F or N within 2.65, 2.35 and 2.5 Å, and to Cl within 0.35 more. Two anions are bonded within 2.1 Å, or 2.3 with Cl. A metal's count of O leaves out an added O₂. Its bond to O is broken or made if it passes that length by 0.15 Å on both sides.", "film's_making": "The film is modelled by 6 cubic, periodic and stoichiometric cells of 168 atoms, with no surface and no hydrogen of their own. A learned potential cooled each from a melt, at 10 K/ps from 1,900 to 700 K, at no pressure. 2 more of this film's cells were dropped for beginning to crystallise. r²SCAN relaxed the cells to zero pressure, though a cube keeps a shear stress of about 1 GPa, and aged them: it put a vacancy (neutral, and +2) or a proton at each O, or a hydride beside each metal atom, relaxed, undid that and relaxed again, and kept any form that was over 0.04 eV lower with no O–O or metal–metal bond. A wider search can still find lower ones. A sputtered or ALD film isn't made so, and its structure may differ.", "known_errors": "At 14 sites of seven such defects in two compositions, r²SCAN's search was repeated with about twice the starts and paths. Two, of F and Cl in an O's place, found lower starts and hadn't ended. Of the others' 14 lowest barriers, eight stayed within 0.05 eV, and six fell, by 3 to 23%, so a lower hop is often missed. Converged again in cells four times as large, in r²SCAN at the lower cutoff, 13 barriers moved by 0.06 eV (root mean square; 4% of their mean), and one of them by about 20%. Another, which moves 26 atoms, didn't converge there. At the same structures, 94 r²SCAN barriers, none of them O₂'s, differed in VASP by 0.05 eV (root mean square; 4% of their mean), and the oxide ion's by 9%. Against the RPA at the same structures, 131 barriers of F, Cl, N₂ and the oxide ion differed by 8% in r²SCAN, 4% in HSE06, 5% in DD-PBE0 and 14% in HISS (root mean squares, over their mean of 1.3 eV). But 31 of a peroxide were on average 5% under the RPA's in r²SCAN, and 28% over it in HSE06, 33% in DD-PBE0 and 55% in HISS. These defects' prefactors weren't tested, and nor was the harmonic approximation.", "lab_check": "We know of no measured barrier or rate that is surely this defect's, so these values are unchecked.", "cell": {"atoms": "In32 Ga16 Zn24 O96", "side_Å": 12.83, "film's_density_g/cm³": 6.04}, "site": "cell 1, site 120, an O that was chosen at random, apart from its cell's others", "charges": [{"charge": "−2", "start": {"it_is": "an oxide ion", "its_anions": [{"atom": "O", "its_metals_(and_how_many_O_each_has)": "Zn at 1.88 Å (4 O), In at 2.10 Å (6 O), In at 2.18 Å (6 O)", "Bader_charge_e": -1.28}]}, "other_charges'_lowest_forms,_with_electrons_at_the_conduction_edge": {"0": {"away_Å": 4.2, "over_this_start,_with_that_move_but_no_barrier_eV": {"r²SCAN": 1.3, "HSE06": 1.6, "DD-PBE0": 2.35, "HISS": 2.5, "HSE06, relaxed": 1.69}}, "−1": {"away_Å": 0.7, "over_this_start,_with_that_move_but_no_barrier_eV": {"r²SCAN": 0.89, "HSE06": 1.19, "DD-PBE0": 1.57, "HISS": 1.67, "HSE06, relaxed": 1.26}}}, "search": "22 relaxations at neighbouring places, 17 NEBs and 15 saddles, some of which may be the same", "hops": [{"hop": "the spare oxide ion moves on", "the_spare's_place_moves,_whichever_O_takes_it,_by_Å": 4.97, "saddles_on_the_way": 1, "film's_change": {"furthest_move": "O by 2.25 Å", "move_over_0.5_Å": "4 O, 4 Zn, 1 In and 1 Ga", "bonds_broken": "1 In–O, 3 Ga–O and 4 Zn–O", "bonds_made": "2 Ga–O and 4 Zn–O"}, "saddle": {"its_unstable_mode_moves_most": "O", "moving_O's_metals": "Zn at 1.88 Å (4 O), In at 2.03 Å (6 O)", "atoms_within_3.5_Å_of_the_moving_O_xyz": "O 0.00 0.00 0.00; Zn -1.26 1.36 -0.33; In 1.81 0.34 0.87; Ga -1.52 -1.27 1.31; O -1.23 -2.10 -0.67; O -2.22 0.55 1.41; Ga -1.32 -1.05 -2.23; O 1.80 -1.76 1.35; O -1.76 0.71 -2.14; O 0.95 1.57 2.42; In 0.60 -3.00 0.11; Ga -0.83 1.21 2.73; O 2.89 -0.24 -1.15; O -0.69 -0.68 3.00; O 2.37 2.48 -0.03; In 2.31 1.69 -1.95", "imaginary_wavenumber_cm⁻¹": 126}, "end": {"it_is": "an oxide ion", "its_anions": [{"atom": "O", "its_metals_(and_how_many_O_each_has)": "Zn at 2.02 Å (5 O), Ga at 2.02 Å (5 O), Zn at 2.02 Å (4 O), Zn at 2.18 Å (5 O)", "Bader_charge_e": -1.3}]}, "end_over_the_start_eV": {"r²SCAN": 0.14, "HSE06": 0.14, "DD-PBE0": 0.14, "HISS": 0.15, "HSE06, relaxed": 0.18}, "barrier_eV": {"r²SCAN": 1.17, "HSE06": 1.2, "DD-PBE0": 1.21, "HISS": 1.31, "HSE06, relaxed": 1.23}, "barrier's_range_across_methods": {"eV": 0.14, "percent_of_their_mean": 11}, "zero-point_change_eV": -0.01, "rates": {"100 °C": {"prefactor_THz": 4.6, "log10_of_the_rate_per_second": {"r²SCAN": -3.1, "HSE06": -3.6, "DD-PBE0": -3.7, "HISS": -5.0, "HSE06, relaxed": -4.0}, "range_in_decades": 1.9}, "250 °C": {"prefactor_THz": 4.7, "log10_of_the_rate_per_second": {"r²SCAN": 1.4, "HSE06": 1.1, "DD-PBE0": 1.0, "HISS": 0.1, "HSE06, relaxed": 0.8}, "range_in_decades": 1.3}, "400 °C": {"prefactor_THz": 4.8, "log10_of_the_rate_per_second": {"r²SCAN": 3.9, "HSE06": 3.7, "DD-PBE0": 3.6, "HISS": 2.9, "HSE06, relaxed": 3.5}, "range_in_decades": 1.0}}}, {"hop": "the spare oxide ion moves on", "the_spare's_place_moves,_whichever_O_takes_it,_by_Å": 5.43, "saddles_on_the_way": 2, "film's_change": {"furthest_move": "O by 2.21 Å", "move_over_0.5_Å": "10 O, 2 Zn and 2 In", "bonds_broken": "5 In–O, 1 Ga–O and 4 Zn–O", "bonds_made": "4 In–O and 4 Zn–O"}, "saddle": {"its_unstable_mode_moves_most": "O", "moving_O's_metals": "Zn at 1.85 Å (4 O), Zn at 2.01 Å (5 O), In at 2.13 Å (6 O)", "atoms_within_3.5_Å_of_the_moving_O_xyz": "O 0.00 0.00 0.00; Zn 1.60 0.42 -0.84; Zn -1.14 0.33 1.62; In -0.35 -2.02 -0.61; O -1.49 -1.76 1.18; O -1.78 1.91 0.41; In -2.09 0.91 -1.46; O 1.42 -1.42 -1.83; O -1.74 -1.01 -1.91; O 0.62 0.86 2.61; O 2.74 0.53 0.94; In 1.60 -0.98 2.37; O 2.56 -2.17 0.91; In 2.02 2.33 1.64", "imaginary_wavenumber_cm⁻¹": 114}, "end": {"it_is": "an oxide ion", "its_anions": [{"atom": "O", "its_metals_(and_how_many_O_each_has)": "Zn at 2.06 Å (5 O), In at 2.12 Å (6 O), In at 2.19 Å (6 O), In at 2.27 Å (6 O)", "Bader_charge_e": -1.29}]}, "end_over_the_start_eV": {"r²SCAN": 1.0, "HSE06": 1.04, "DD-PBE0": 1.06, "HISS": 1.1, "HSE06, relaxed": 1.05}, "barrier_eV": {"r²SCAN": 1.18, "HSE06": 1.22, "DD-PBE0": 1.23, "HISS": 1.27, "HSE06, relaxed": 1.23}, "barrier's_range_across_methods": {"eV": 0.1, "percent_of_their_mean": 8}, "zero-point_change_eV": -0.01, "rates": {"100 °C": {"prefactor_THz": 31.0, "log10_of_the_rate_per_second": {"r²SCAN": -2.4, "HSE06": -2.9, "DD-PBE0": -3.1, "HISS": -3.7, "HSE06, relaxed": -3.1}, "range_in_decades": 1.3}, "250 °C": {"prefactor_THz": 34.0, "log10_of_the_rate_per_second": {"r²SCAN": 2.2, "HSE06": 1.8, "DD-PBE0": 1.7, "HISS": 1.3, "HSE06, relaxed": 1.7}, "range_in_decades": 0.9}, "400 °C": {"prefactor_THz": 35.0, "log10_of_the_rate_per_second": {"r²SCAN": 4.7, "HSE06": 4.4, "DD-PBE0": 4.3, "HISS": 4.0, "HSE06, relaxed": 4.3}, "range_in_decades": 0.7}}, "notes": ["Much of the cell rearranges on the way, so its barrier and prefactor may depend strongly on the cell's size."]}], "barriers_of_the_other_hops_that_were_found,_in_r²SCAN_at_the_lower_cutoff_eV": [1.21, 1.45, 1.66], "notes": ["In r²SCAN and HSE06, another charge's lowest form lies under the top of every hop that was found, so it may sooner change its charge. Doing so in place may take more."]}, {"charge": "0", "start": {"it_is": "a peroxide ion", "bonds": ["O–O at 1.480 Å"], "its_anions": [{"atom": "O", "its_metals_(and_how_many_O_each_has)": "Ga at 1.92 Å (4 O), Zn at 2.08 Å (4 O)", "Bader_charge_e": -0.73}, {"atom": "O", "its_metals_(and_how_many_O_each_has)": "Zn at 1.94 Å (4 O), Zn at 1.99 Å (4 O)", "Bader_charge_e": -0.72}]}, "other_charges'_lowest_forms,_with_electrons_at_the_conduction_edge": {"−1": {"away_Å": 4.7, "over_this_start,_with_that_move_but_no_barrier_eV": {"r²SCAN": -0.41, "HSE06": -0.41, "DD-PBE0": -0.78, "HISS": -0.83, "HSE06, relaxed": -0.43}}, "−2": {"away_Å": 4.2, "over_this_start,_with_that_move_but_no_barrier_eV": {"r²SCAN": -1.3, "HSE06": -1.6, "DD-PBE0": -2.35, "HISS": -2.5, "HSE06, relaxed": -1.69}}}, "search": "36 relaxations at neighbouring places, 12 NEBs and 19 saddles, some of which may be the same", "hops": [{"hop": "the O–O bond passes to another pair of O", "saddles_on_the_way": 1, "film's_change": {"furthest_move": "O by 2.27 Å", "move_over_0.5_Å": "2 O and 2 Zn", "bonds_broken": "2 Zn–O", "bonds_made": "3 Zn–O"}, "saddle": {"its_unstable_mode_moves_most": "O", "bonds": ["O–O at 1.908 Å", "O–O at 2.016 Å"], "its_anions": [{"atom": "O", "its_metals_(and_how_many_O_each_has)": "Zn at 1.98 Å (4 O), Zn at 2.03 Å (5 O), In at 2.19 Å (6 O), Zn at 2.28 Å (6 O)", "Bader_charge_e": -1.01}, {"atom": "O", "its_metals_(and_how_many_O_each_has)": "Ga at 1.89 Å (4 O), Zn at 1.97 Å (4 O), Zn at 2.03 Å (4 O)", "Bader_charge_e": -1.09}, {"atom": "O", "its_metals_(and_how_many_O_each_has)": "Zn at 1.93 Å (6 O), Zn at 2.00 Å (5 O)", "Bader_charge_e": -0.68}], "moving_O's_metals": "Zn at 1.93 Å (6 O), Zn at 2.00 Å (5 O)", "atoms_within_3.5_Å_of_the_moving_O_xyz": "O 0.00 0.00 0.00; O -0.98 1.53 0.59; Zn 1.12 0.94 1.26; Zn -1.82 -0.31 0.77; O 0.98 -1.31 -1.18; Zn -0.12 -2.55 -0.11; Ga 0.48 -0.21 -2.63; O -0.91 0.92 -2.35; O 2.49 1.20 -0.36; Zn -1.29 2.39 -1.16; Zn 2.83 -0.62 -0.75; O -1.77 -2.26 0.86; O -3.33 -0.17 -0.58; O 0.20 0.29 3.37; In -1.09 1.87 2.75", "imaginary_wavenumber_cm⁻¹": 281}, "end": {"it_is": "a peroxide ion", "bonds": ["O–O at 1.506 Å"], "its_anions": [{"atom": "O", "its_metals_(and_how_many_O_each_has)": "Zn at 2.01 Å (4 O), In at 2.23 Å (7 O)", "Bader_charge_e": -0.71}, {"atom": "O", "its_metals_(and_how_many_O_each_has)": "Zn at 1.90 Å (4 O), Zn at 1.91 Å (5 O), In at 2.61 Å (7 O)", "Bader_charge_e": -0.72}]}, "end_over_the_start_eV": {"r²SCAN": 0.46, "HSE06": 0.52, "DD-PBE0": 0.52, "HISS": 0.54, "HSE06, relaxed": 0.52}, "barrier_eV": {"r²SCAN": 1.29, "HSE06": 1.71, "DD-PBE0": 1.77, "HISS": 2.1, "HSE06, relaxed": 1.7}, "barrier's_range_across_methods": {"eV": 0.81, "percent_of_their_mean": 47}, "zero-point_change_eV": -0.06, "rates": {"100 °C": {"prefactor_THz": 76.0, "log10_of_the_rate_per_second": {"r²SCAN": -3.5, "HSE06": -9.3, "DD-PBE0": -10.0, "HISS": -14.5, "HSE06, relaxed": -9.1}, "range_in_decades": 11.0}, "250 °C": {"prefactor_THz": 58.0, "log10_of_the_rate_per_second": {"r²SCAN": 1.3, "HSE06": -2.7, "DD-PBE0": -3.3, "HISS": -6.5, "HSE06, relaxed": -2.7}, "range_in_decades": 7.8}, "400 °C": {"prefactor_THz": 52.0, "log10_of_the_rate_per_second": {"r²SCAN": 4.1, "HSE06": 0.9, "DD-PBE0": 0.5, "HISS": -2.0, "HSE06, relaxed": 0.9}, "range_in_decades": 6.1}}}], "barriers_of_the_other_hops_that_were_found,_in_r²SCAN_at_the_lower_cutoff_eV": [1.36, 1.46, 1.57], "notes": ["r²SCAN's search found a way at about 1.13 eV on which its charge or spin doesn't stay in place, and which isn't counted.", "In r²SCAN, HSE06, DD-PBE0, HISS and relaxed HSE06, another charge's lowest form lies under the top of every hop that was found, so it may sooner change its charge in a film that has free electrons. Doing so in place may take more."]}], "note_on_the_runs": "A run of rough relaxations has up to four, with the time of all and the steps of the longest.", "run_times": ["rough r²SCAN relaxations of a search, in our DFT code, 15 runs (169 atoms): 201 to 1,777 s each on 4 vCPUs (AMD EPYC, Intel Xeon).", "rough r²SCAN bands, with their saddles and descents, in our DFT code, 29 runs (169 atoms): 270 to 4,260 s each on 4 vCPUs (AMD EPYC, AMD EPYC 9755, Intel Xeon).", "r²SCAN saddle search and single point, in our DFT code, 3 runs (169 atoms): 293 to 380 s each on 8 vCPUs (AMD EPYC).", "single points in HSE06, DD-PBE0, HISS, with the search for lower states, in our DFT code, 6 runs (169 atoms): 39 to 71 s each on one H100.", "HSE06 saddle search and single point, in our DFT code, 3 runs (169 atoms): 27 to 35 s each on one H100.", "r²SCAN relaxation and single point, in our DFT code, 3 runs (169 atoms): 246 to 251 s each on 8 vCPUs (AMD EPYC, Intel Xeon).", "HSE06 relaxation and single point, in our DFT code, 3 runs (169 atoms): 30 to 37 s each on one H100.", "the whole cell's rough r²SCAN force constants, by finite differences, in our DFT code, 5 runs (169 atoms): 13,250 to 35,138 s each on 4 vCPUs (AMD EPYC, AMD EPYC 9755, Intel Xeon)."]}